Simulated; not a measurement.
{"property": "nucleation of a metal on a surface: a small cluster, flat against heaped", "metal": "Ni", "atoms": 3, "substrate": "monolayer MoTe₂", "series": ["Ni clusters on monolayer MoTe₂, by the number of atoms", "Clusters of 3 atoms on monolayer MoTe₂, by the metal", "Clusters of 3 Ni atoms, by the substrate"], "slab": "It's one free-standing layer. Its cell has 48 atoms.", "method": "Plane-wave PAW DFT, with a dipole correction, a 2×2 k-mesh and 0.03 eV of Gaussian smearing, from which the energies are extrapolated to none. r²SCAN+rVV10 (cutoff 510 eV) chose the structures. PBEsol (420 eV) and rev-vdW-DF2 (420 eV) relaxed those again wherever they give a value, with no wider search. Each of these has its own lattice constant. In the DFT code each final energy had a search for lower electronic states with collinear spins, which doesn't try every magnetic order. There is no spin–orbit, zero-point or thermal term, and no vibrations were calculated. The free atom is in each method's lowest state, which needn't be the real atom's.", "search": "The learned potentials PET-MAD-S v1.6.0 and PET-OMat-S v1.0.0 (with D3) and a third one relaxed 434 random, grown and altered starts, some of them as deep as the lone adatom, and any that split or came within 4.3 Å of its periodic image was dropped. r²SCAN+rVV10 at 450 eV on a 1×1 k-mesh shifted off Γ began to relax 16 of their low structures, and went on with 4, of which 3 had the full settings. A potential also chose some of the relaxations' steps, but every structure here ends on DFT's own forces (at most 0.06 eV/Å, or 0.08 in the other relaxed methods).", "definitions": "A cluster is heaped if an atom sits on top of others, or stands over 1.2 Å above one and clearly further from the slab, so an upright one counts. Any other is called flat, and can be tilted, puckered or even three-dimensional. Either may be a saddle. One under which a bond of the slab has parted counts apart, as reacted. Reactions, alloying and defects weren't searched for. But for their difference, the energies are of the lower of flat and heaped, and a positive binding is a gain.", "known_errors": "This method missed our own marks against measurements. In r²SCAN+rVV10, dimers' binding on metals had a median error of 47% (0.09 eV; always guessing the measured median gives 34%), too strong in 6 of 14, with the right sign in 10 of 11 changes over 0.1 eV. Lone atoms' binding, nearly all on metals, had a median error of 26% (0.53 eV; always guessing the measured median gives 15%), too strong in 21 of 26, with the right sign in 48 of 62 changes over 0.1 eV. Whether the flat cluster of six is the lower gave the observed wetting in 50 of 59 pairs, and wrongly said 'wets' in 9 and 'does not wet' in 0, while guessing that metals alone are wetted gets 50. No nitride, silica or passivated face was among these. A search of twice the effort from another seed, on 25 random pairs of this sort, ended over 0.1 eV lower for 8 of 129 structures and as much higher for 1 (by at most 1.2 eV, or 11% of that one's binding against free atoms). It found 6 forms that the first hadn't, and missed 3. With a denser mesh (and a metal one layer thicker) or a wider sheet, the binding per atom of 12 clusters of four against free atoms moved by at most 0.09 eV (2%). Heaped less flat moved by at most 0.11 eV (10% of its mean size), but for one case whose new search missed the lowest heap, by 2.0 eV.", "doubts": ["Some of these results are doubtful; see the notes after them."], "note": "Its flat form's atoms differ in height by 1.6 Å, so that form isn't a level layer. Its heaped form reaches 1.8 Å deeper than the flat one, into the surface or a hollow of it, and so isn't a mound on top.", "energies_eV": {"heaped less flat, for the whole cluster (positive if flat is lower)": {"r²SCAN+rVV10": 0.77}, "binding per atom, against lone adatoms": {"r²SCAN+rVV10": -0.2}, "binding of the last atom, against a lone adatom": {"r²SCAN+rVV10": 0.15}, "energy per atom over the bulk metal": {"r²SCAN+rVV10": 1.11}, "binding per atom, against free atoms": {"r²SCAN+rVV10": 3.74}}, "changes_of_form": ["In PBEsol the flat cluster reacted with the surface.", "In rev-vdW-DF2 the flat cluster reacted with the surface."], "reacted_over_the_lowest_intact_in_r²SCAN+rVV10_eV": -0.55, "structures_in_r²SCAN+rVV10": {"surface_cell_ang": [[14.16, 0.0], [7.08, 12.26]], "flat": {"shape": "planar", "raised_atoms": 0, "distances_between_neighbours_ang": [2.49, 2.49], "each_atom's_nearest_in_the_slab_ang": ["Te 2.43, Te 2.43, Te 2.43, Mo 2.48", "Mo 2.36, Mo 2.40, Mo 2.46, Te 2.47, Te 2.54, Te 2.58", "Mo 2.36, Mo 2.40, Mo 2.46, Te 2.47, Te 2.54, Te 2.58"], "heights_over_the_clean_slab's_highest_atom_but_H_ang": [0.64, -0.93, -0.93], "largest_move_of_a_slab_atom_but_H_ang": 0.59, "bader_charge_e": -0.49, "atoms'_Hirshfeld_moments_muB": [0.0, 0.0, 0.0], "moment_of_the_cell_muB": 0.0, "highest_filled_and_lowest_empty_level_on_the_mesh_from_the_vacuum_eV": [-4.71, -3.96], "binding_within_the_cluster_lifted_off_and_frozen_eV": 3.39, "binding_of_that_frozen_cluster_to_the_slab_eV": 7.83, "distance_to_its_periodic_image_ang": 10.8, "atoms_from_its_middle_ang": ["Ni 0.56 -0.32 1.04", "Ni 0.56 1.61 -0.52", "Ni -1.12 -1.29 -0.52"], "nearest_slab_atoms_ang": ["Mo 0.95 -0.55 -1.39", "Mo -1.35 2.85 -1.28", "Mo -3.14 -0.26 -1.28", "Te 2.68 0.74 0.57", "Te 0.70 -2.69 0.57", "Te -1.54 0.89 0.79", "Mo -1.14 -3.60 -1.36", "Mo 2.55 2.79 -1.36", "Te 0.64 3.87 0.49", "Te -3.03 -2.49 0.49", "Te -1.08 0.62 -2.89", "Te -2.89 -2.35 -3.09", "Te 0.59 3.68 -3.08"]}, "heaped": {"shape": "planar", "raised_atoms": 1, "distances_between_neighbours_ang": [2.23, 2.38], "each_atom's_nearest_in_the_slab_ang": ["Te 2.36, Te 2.38, Te 2.38, Mo 2.58, Mo 2.68, Mo 2.68", "Te 2.37, Te 2.37, Te 2.39, Mo 2.47, Mo 2.48, Mo 2.48", "Te 2.34, Te 2.45, Te 2.45, Mo 2.48"], "heights_over_the_clean_slab's_highest_atom_but_H_ang": [-0.47, -2.7, 0.72], "largest_move_of_a_slab_atom_but_H_ang": 0.39, "bader_charge_e": -0.62, "atoms'_Hirshfeld_moments_muB": [0.0, 0.0, 0.0], "moment_of_the_cell_muB": 0.0, "highest_filled_and_lowest_empty_level_on_the_mesh_from_the_vacuum_eV": [-4.65, -4.02], "binding_within_the_cluster_lifted_off_and_frozen_eV": 3.99, "binding_of_that_frozen_cluster_to_the_slab_eV": 6.47, "distance_to_its_periodic_image_ang": 12.5, "atoms_from_its_middle_ang": ["Ni 0.00 0.66 0.35", "Ni 0.00 0.73 -1.88", "Ni 0.00 -1.39 1.54"], "nearest_slab_atoms_ang": ["Te 0.00 -3.66 0.97", "Te 0.00 2.97 0.85", "Te 1.89 -0.39 -2.79", "Te -1.89 -0.39 -2.79", "Te -2.09 -0.24 1.03", "Te 2.09 -0.23 1.02", "Te 0.00 2.92 -2.84", "Mo 1.98 1.90 -0.97", "Mo -1.98 1.90 -0.97", "Mo 0.00 -1.57 -0.94"]}, "reacted": {"shape": "planar", "distances_between_neighbours_ang": [2.5, 2.5, 2.52], "each_atom's_nearest_in_the_slab_ang": ["Mo 2.47, Te 2.49, Mo 2.49, Te 2.56, Te 2.56", "Mo 2.47, Te 2.49, Mo 2.49, Te 2.56, Te 2.56", "Mo 2.48, Mo 2.48, Te 2.49, Te 2.57, Te 2.57"], "heights_over_the_clean_slab's_highest_atom_but_H_ang": [-0.47, -0.47, -0.46], "slab_bonds_parted": {"Mo–Te": 3}, "largest_move_of_a_slab_atom_but_H_ang": 1.56, "bader_charge_e": -0.34, "atoms'_Hirshfeld_moments_muB": [0.5, 0.5, 0.6], "moment_of_the_cell_muB": 4.0, "highest_filled_and_lowest_empty_level_on_the_mesh_from_the_vacuum_eV": [-4.59, -4.37], "distance_to_its_periodic_image_ang": 11.6, "atoms_from_its_middle_ang": ["Ni 0.01 -1.45 0.00", "Ni -1.25 0.73 0.00", "Ni 1.24 0.72 0.00"], "nearest_slab_atoms_ang": ["Mo -2.04 -1.18 -1.36", "Mo 2.07 -1.18 -1.38", "Mo 0.02 2.38 -1.38", "Te -0.02 -0.01 2.03", "Te -1.79 3.18 0.53", "Te 1.86 -3.14 0.53", "Te -1.84 -3.14 0.55", "Te -3.64 -0.02 0.55", "Te 3.65 -0.02 0.55", "Te 1.81 3.17 0.55", "Mo -3.51 2.03 -1.29", "Mo 0.00 -4.06 -1.29", "Mo 3.52 2.03 -1.29", "Te 0.01 0.01 -2.80"]}}, "lone_adatom": {"binding_against_the_free_atom_eV": {"r²SCAN+rVV10": 3.94, "PBEsol": 4.58, "rev-vdW-DF2": 4.02}, "in_r²SCAN+rVV10": {"each_atom's_nearest_in_the_slab_ang": ["Mo 2.37, Mo 2.37, Mo 2.37, Te 2.47, Te 2.47, Te 2.47"], "heights_over_the_clean_slab's_highest_atom_but_H_ang": [-1.14], "largest_move_of_a_slab_atom_but_H_ang": 0.24, "bader_charge_e": -0.23, "atoms'_Hirshfeld_moments_muB": [0.0], "moment_of_the_cell_muB": 0.0, "highest_filled_and_lowest_empty_level_on_the_mesh_from_the_vacuum_eV": [-4.99, -3.99]}}, "free_atom's_unpaired_electrons": {"r²SCAN+rVV10": 2.0, "PBEsol": 2.0, "rev-vdW-DF2": 2.0, "HSE06+D3(BJ)": 2.0}, "bulk_metal_cohesive_energy_eV": {"r²SCAN+rVV10": 4.85, "PBEsol": 5.46, "rev-vdW-DF2": 4.88}, "clean_slab_in_r²SCAN+rVV10": {"band_edges_from_the_vacuum_on_a_3x3_mesh_through_Gamma_eV": [-5.07, -3.9]}, "other_runs": "Those of the lone adatom, the clean slab and the other references are in this pair's record of two atoms, and each smaller cluster's in its own.", "notes_on_the_results": {"doubts": ["The lone adatom lies 1.1 Å below the slab's highest atom but H, and so in the surface or a hollow of it.", "An atom of the flat cluster of 2 lies 1.0 Å below the slab's highest atom but H, and so in the surface or a hollow of it.", "An atom of the heaped cluster of 2 lies 2.9 Å below the slab's highest atom but H, and so in the surface or a hollow of it.", "An atom of the flat cluster lies 0.9 Å below the slab's highest atom but H, and so in the surface or a hollow of it.", "An atom of the heaped cluster lies 2.7 Å below the slab's highest atom but H, and so in the surface or a hollow of it.", "In r²SCAN+rVV10 the lone adatom has sunk into the surface, while 1 of the 3 atoms of the cluster that the energies use lies over 1.5 Å higher. So its bindings against lone adatoms include the cost of bringing those up, and don't say how atoms bind when they meet on top of the surface.", "With 2 and 3 Ni a reacted structure lies lower in r²SCAN+rVV10, so the intact ones that the energies use are only metastable.", "The program questioned the state or energy of the free atom in rev-vdW-DF2 (unfinished_search)."]}, "run_times": ["relaxations with a learned potential, and not DFT, 4 runs (51 atoms): 1 to 11 s each on one shared H100.", "search for a cluster's structures on the learned potential PET-MAD-S v1.6.0 (51 atoms): 325 s on 8 vCPUs (AMD EPYC).", "search for a cluster's structures on the learned potential PET-OMat-S v1.0.0 (51 atoms): 130 s on 8 vCPUs (Intel Xeon).", "r²SCAN+rVV10 points of a first look at a cluster, in the DFT code, 6 runs (51 atoms): 98 to 159 s each on 8 vCPUs (AMD EPYC).", "r²SCAN+rVV10 points of a first look at a cluster (first steps chosen on PET-MAD-S v1.6.0, corrected to them), in the DFT code, 4 runs (51 atoms): 101 to 164 s each on 8 vCPUs (AMD EPYC).", "r²SCAN+rVV10 points of a first look at a cluster (first steps chosen on PET-OMat-S v1.0.0, corrected to them), in the DFT code, 3 runs (51 atoms): 102 to 141 s each on 8 vCPUs (AMD EPYC).", "r²SCAN+rVV10 points that relax a cluster (first steps chosen on PET-OMat-S v1.0.0, corrected to them), in the DFT code, 2 runs (51 atoms): 30 to 42 s each on 8 vCPUs (AMD EPYC).", "r²SCAN+rVV10 points that relax a cluster, with the search for lower states (first steps chosen on PET-OMat-S v1.0.0, corrected to them), in the DFT code, 2 runs (51 atoms): 311 to 340 s each on 16 vCPUs (AMD EPYC).", "search for a cluster's structures at the lone adatom's depth, on the learned potential PET-MAD-S v1.6.0, 2 runs (51 atoms): 43 to 50 s each on 16 vCPUs (AMD EPYC, Intel Xeon).", "search for a cluster's structures at the lone adatom's depth, on the learned potential PET-OMat-S v1.0.0, 2 runs (51 atoms): 40 to 42 s each on 16 vCPUs (Intel Xeon).", "r²SCAN+rVV10 points of a first look at a cluster (first steps chosen on PET-MAD-S v1.6.0, corrected to them), in the DFT code (51 atoms): 28 s on one H100.", "r²SCAN+rVV10 points of a first look at a cluster (first steps chosen on PET-OMat-S v1.0.0, corrected to them), in the DFT code, 2 runs (51 atoms): 17 s each on one H100.", "r²SCAN+rVV10 points that relax a cluster (first steps chosen on PET-MAD-S v1.6.0, corrected to them), in the DFT code (51 atoms): 22 s on one H100.", "r²SCAN+rVV10 points that relax a cluster, with the search for lower states (first steps chosen on PET-MAD-S v1.6.0, corrected to them), in the DFT code (51 atoms): 66 s on one H100.", "PBEsol points that relax a cluster, with the search for lower states (first steps chosen on PET-OMat-S v1.0.0, corrected to them), in the DFT code, 2 runs (51 atoms): 162 to 296 s each on 16 vCPUs (AMD EPYC, Intel Xeon).", "rev-vdW-DF2 points that relax a cluster, with the search for lower states (first steps chosen on PET-OMat-S v1.0.0, corrected to them), in the DFT code, 2 runs (51 atoms): 178 to 556 s each on 16 vCPUs (AMD EPYC, Intel Xeon).", "r²SCAN+rVV10 single points of a cluster lifted off its slab, with the search for lower states, in the DFT code, 2 runs (3 atoms): 264 to 437 s each on 8 vCPUs (AMD EPYC)."]}